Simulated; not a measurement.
{"formula": "Ag2As2O7", "space_group": "C2/c", "property": "Bader charges", "method": {"name": "r²SCAN, with Bader's analysis of the density", "program": "our DFT code", "known_error": "In our tests on over 100 crystals, our DFT code's and VASP's mean charges of an element differed by 0.01 e in the median, and by about 0.3 e at most, in perchlorates, where our DFT code's match a calculation with all the electrons."}, "notes": ["Sites are numbered by element in the order of the structure's list, and are given only where an element's atoms differ by 0.05 e or more.", "A Bader charge is not an oxidation state: in a salt it's usually smaller, and in an alloy it also counts how the atoms share the space.", "Our own script averages the atoms' charges, and gives any maximum of the density on a bond between two like atoms of a non-metal or metalloid to those atoms.", "The remaining notes are on the crystal's structure and ground state.", "r²SCAN can choose the wrong magnetic order, or give one to a crystal that really has none."], "caution": "The crystal's structure or ground state is in some doubt; see the notes after the results.", "values": {"mean_charges_e": {"Ag": 1.12, "As": 2.81, "O": -1.12}, "charges_of_unlike_sites_e": {"O1": -1.22, "O2": -1.13, "O3": -1.12, "O4": -1.08}, "mean_basin_volumes_Å3": {"Ag": 18.0, "As": 8.0, "O": 15.3}}, "structure": {"cell": {"a": 7.799, "b": 8.917, "c": 10.066, "beta": 114.62}, "sites": [["Ag", "8f", 0.2151, 0.057, 0.4909], ["As", "8f", 0.2228, 0.2553, 0.7886], ["O", "4e", 0, 0.666, 0.25], ["O", "8f", 0.1315, 0.1336, 0.0792], ["O", "8f", 0.2374, 0.0731, 0.8269], ["O", "8f", 0.2478, 0.2446, 0.3702]], "relaxed_in": "r²SCAN", "starting_structure": "a guess, made by putting other elements into another crystal's structure, and relaxing or resizing it with learned potentials"}, "ground_state": {"method": "r²SCAN", "program": "our DFT code", "energy_above_hull_meV_per_atom": 48, "magnetic_order": "antiferromagnetic"}, "notes_on_the_results": {"notes": ["The remaining notes are on the crystal's structure and ground state.", "Without a U, the gap in r²SCAN of a compound with moments on an open d shell can be several times too narrow."]}, "run_times": {"this_property": ["Our DFT code, r²SCAN single point with Bader charges (44 atoms, 60 k-points, spin-polarised): 81 s on 16 vCPUs (AMD EPYC)."]}}